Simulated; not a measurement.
{"property": "local vibrational modes of a defect", "host": "crystalline InGaZnO₄, with Ga and Zn ordered in rows", "formula": "InGaZnO4", "defect": "P on a site of O", "symbol": "P_O", "charge": "+1", "space_group_of_the_host": "P2/m", "series": ["Local modes of an atom on a site of O in crystalline InGaZnO₄, with Ga and Zn ordered in rows", "Local modes of P_O in crystalline InGaZnO₄, with Ga and Zn ordered in rows, by charge", "Local modes of P_O(+1) across hosts"], "method": "Every value is calculated by DFT, and not measured, in the plane-wave PAW program VASP 6.6.1, and is in the meta-GGA r²SCAN unless it's under another method's name. The cell has 84 sites, on the lattice of r²SCAN in our DFT code, with one mean-value k-point, a cutoff of 500 eV and the PAW files Ga_d_GW, In_d, O_GW_new, P_GW and Zn_GW. Its charge has a uniform background, and its forces no correction for that. Each run began with a rough one in PBEsol, from neutral atoms, whose mismatch in charge can set off a BRMIX warning there. The form and spin that it starts from were the lowest at this charge in HSE06, in a search of many sites, shapes and spins in our DFT code, in which this charge is stable for some Fermi levels. That leaves out states whose carrier spreads into the host's bands. Such a search misses a lower form in about 4% of cases. r²SCAN relaxed that start, and moved the light atom (P#1) by ±0.02 Å along three axes. The other force constants began as the perfect supercell's in r²SCAN, with guessed springs for new bonds. Those that a local mode needs were then calculated, by further moves along it, until at least 95% of it lay along calculated moves. That analysis is by our own code. To compare methods, the screened hybrid HSE06 and the GGAs PBEsol and RPBE were each set to relax the defect in that cell, and to move it there along the highest of those modes, up to three (only the highest of a degenerate set), allowing for a small change in their shape. All keep that one lattice. Each method's own would change its values. There is no dispersion term, spin–orbit coupling, temperature or zero-point expansion of the lattice.", "lab_check": "For modes of heavier atoms, r²SCAN passed a check against 45 measured lines in semiconductors, with none in an oxide. It found no mode for one. Its harmonic values of the rest were 2.0% off on average and 9% at worst, and its changes between defects in one host were 8% off, with the right sign in 269 of the 270 that were over 3%. HSE06 was about 2% off, and PBEsol and RPBE 3 to 4% too low. Over both H and heavier atoms, 45 isotope shifts were 4.6% off. Most of the measured lines were read in abstracts, reviews and tables, and no mode in a gap of the host's bands was among them.", "known_error": "In 95 defects in oxides, nitrides and other crystals with wide gaps, a cell of about twice this size changed local modes by 0.5% on average and 2.6% at most, but for one that relaxed otherwise. A 2×2×2 k-mesh changed those of about 120 defects by 0.2% on average and 3% at most. Harder PAW files at 950 eV changed 115 defects' modes by 0.5% on average and 7% at most. Moving every atom changed three defects' by at most 0.2%. A mode near a band's edge can count as local in one cell and not in another, and one can be missed if it's weakly localised, above all in a gap, or if it lies mostly on a displaced neighbour. Under 1,000 cm⁻¹ HSE06's values, which come from its forces, are now and then rough. ", "definitions": "A local mode here lies outside the perfect crystal's phonon bands (over 1% above their top, or in a gap and 2.5% clear of them), and has at least 30% of its kinetic energy on the light atoms and their neighbours. The defect's other atoms may have modes of their own, which are given apart, and only where they were calculated and lie over 2% above the bands. The point group is that of the atoms within about 3 Å of the defect, to 0.05 Å. Modes that it makes degenerate are given as one, at their mean, since the cell's shape and its k-points can split them, and can lower the point group too. Wavenumbers are harmonic unless they're called anharmonic, and are for each element's commonest isotope. Whether a mode shows in infrared absorption or Raman scattering isn't calculated. A light atom's force constants and own wavenumbers are with every other atom held, along its three principal axes, and aren't lines of a spectrum. Its quartiles are those of the wavenumbers among which its kinetic energy along that axis is shared once all atoms move. Inside the host's bands these are rough, since they rest mostly on the perfect crystal's force constants, and are no sharp lines. A small v is a vacancy.", "notes": ["In the search r²SCAN preferred a somewhat different structure, so in r²SCAN this one may be metastable."], "structure_in_r²SCAN": {"shape": "One P lies 0.83 Å from a 4-fold site of O, with 1 O at 1.70 Å, 1 Zn at 2.14 Å and 2 Ga at 2.27 to 2.28 Å. Of the host's other atoms, these have drawn apart: Zn–O from 1.98 to 2.63 Å.", "point_group": "C1, but within 0.15 Å of Cs", "atoms_Å": {"P#1": "0.000 0.000 0.000", "O#2": "0.716 0.424 -1.486", "Zn#3": "1.675 0.975 0.899", "Ga#4": "-2.113 0.801 0.254", "Ga#5": "-0.375 -2.233 0.239", "O#6": "1.195 -3.182 0.590"}, "largest_force_left_eV/Å": 0.006}, "electrons_in_r²SCAN": {"net_spin_μB": 0, "least_gap_within_one_spin_at_the_k_point_eV": 2.18, "energies_of_other_net_spins_above_it_unrelaxed_eV": {"2 μB": 2.36}}, "top_of_the_host's_phonon_bands_in_r²SCAN": "697 cm⁻¹, from the force constants of a perfect cell of 168 sites. Those lack the long-range field of the longest longitudinal optical waves, which may lie higher, or in a gap. Without that field a gap among the optical bands can also close, and a mode in it then isn't listed.", "local_modes": [{"r²SCAN_wavenumber_cm⁻¹": 729, "degeneracy": 1, "lies": "4% above the host's phonon bands, but so near them that the longest longitudinal optical waves, which the cell lacks, may reach it", "motion": "It mainly stretches O#2–P#1.", "shares_of_its_kinetic_energy": {"O#2": 0.4, "P#1": 0.17, "O#6": 0.12}, "moves_for_a_longest_of_1": {"P#1": "-0.21 -0.12 0.40", "O#2": "0.21 0.12 -0.97", "Ga#4": "0.06 -0.03 0.01", "Ga#5": "-0.02 0.08 0.01", "O#6": "0.21 -0.51 0.02"}, "changes_of_bonds_with_those_moves": {"P#1–O#2": 1.43, "P#1–Ga#4": -0.27, "P#1–Ga#5": -0.27}, "isotopes_in_r²SCAN": [{"change": "¹⁸O in place of ¹⁶O at O#2", "wavenumber_cm⁻¹": 717, "shift_cm⁻¹": -11.8}], "by_method_cm⁻¹": {"r²SCAN": 729, "HSE06": 758, "PBEsol": 706, "RPBE": 708}, "methods'_range_as_%_of_their_mean": 7.1}], "light_atoms_in_r²SCAN": [{"atom": "P#1", "neighbours_Å": {"O#2": 1.703, "Zn#3": 2.136, "Ga#4": 2.274, "Ga#5": 2.277}, "principal_axes": [{"axis": "0.84 0.49 0.22", "force_constant_eV/Å²": 26.4, "own_wavenumber_cm⁻¹": 481, "quartiles_cm⁻¹": [490, 520, 540]}, {"axis": "-0.20 -0.11 0.97", "force_constant_eV/Å²": 22.1, "own_wavenumber_cm⁻¹": 441, "quartiles_cm⁻¹": [230, 300, 540]}, {"axis": "0.51 -0.86 0.00", "force_constant_eV/Å²": 16.4, "own_wavenumber_cm⁻¹": 380, "quartiles_cm⁻¹": [250, 410, 440]}]}], "bonds_by_method_Å": {"P#1–O#2": {"r²SCAN": 1.703, "HSE06": 1.691, "PBEsol": 1.71, "RPBE": 1.722}}, "host_crystal": {"primitive_cell_Å": ["6.6346 0.0248 0.0275", "-1.6479 2.8543 0.0000", "1.6985 0.9806 8.6074"], "supercell_matrices": {"84 sites": [[1, 2, -1], [0, -2, -1], [-1, 2, 0]]}}, "run_times": ["r²SCAN relaxation, force constants and local modes, in VASP, in the small cell (84 atoms): 5,369 s on 16 vCPUs (Intel Xeon).", "HSE06 relaxation and displacements, in VASP, in the small cell (84 atoms): 3,626 s on 32 vCPUs (AMD EPYC).", "PBEsol relaxation and displacements, in VASP, in the small cell (84 atoms): 706 s on 16 vCPUs (Intel Xeon).", "RPBE relaxation and displacements, in VASP, in the small cell (84 atoms): 823 s on 16 vCPUs (Intel Xeon).", "r²SCAN single point at another spin, in VASP, in the small cell (84 atoms): 459 s on 16 vCPUs (AMD EPYC)."]}